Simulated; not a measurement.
{"formula": "CrSnS3", "space_group": "R-3", "property": "orbital make-up of the electronic states", "method": {"name": "r²SCAN+rVV10, with Löwdin's projections of the states", "program": "our DFT code", "known_error": "In our tests on 61 crystals, our DFT code and VASP agreed within 0.05 eV on a centre and 1 point on a share nine times in ten, but another choice of orbitals often changes a share by 10 to 60% of itself, and typically moves a centre by 0.1 eV, or by 0.3 for an early metal's d and 0.7 for a metal's p."}, "notes": ["Our DFT code projects the states on free atoms' orbitals, made orthogonal by Löwdin's method, and our own script averages over energy, so counts and shares are approximate.", "A shell's centre is the mean energy of the middle 80% of its filled states, over all its element's atoms, and its marks are the means around their 10% and 90% points. Its count includes its share of the bonds, so a formally empty shell has one too.", "Energies are from the valence-band top, and states are counted down to −17 eV. A shell may have gaps between its marks, so its centre is a mean and needn't be a level. Weight in a distant band can pull a mark far out, and the centre too.", "The shares of the highest filled and the lowest empty state are means over any states that are degenerate with them. Those within 0.3 eV can differ, since a flatter band nearby can outweigh that state.", "The rest of the states lies in shells that aren't named, such as most elements' outer s, or in no orbital, as between the atoms. Most metals' empty p shells aren't projected on, so their neighbours' counts and shares take in part of that weight.", "These states are calculated without spin–orbit coupling, which would split Sn 5p.", "The remaining notes are on the crystal's structure and ground state.", "Without a U, the gap in r²SCAN+rVV10 of a compound with moments on an open d shell can be several times too narrow.", "r²SCAN+rVV10 can choose the wrong magnetic order, or give one to a crystal that really has none."], "caution": "The crystal's structure or ground state is in some doubt; see the notes after the results.", "values": {"filled_shells": {"Cr 3d": {"electrons_per_atom": 4.7, "centre_eV": -2.55, "lower_mark_eV": -5.7, "upper_mark_eV": -1.2}, "Sn 5s": {"electrons_per_atom": 1.5, "centre_eV": -6.9, "lower_mark_eV": -12.5, "upper_mark_eV": -1.7}, "Sn 5p": {"electrons_per_atom": 1.8, "centre_eV": null, "lower_mark_eV": null, "upper_mark_eV": -2.1}, "S 3p": {"electrons_per_atom": 4.6, "centre_eV": -3.25, "lower_mark_eV": -5.8, "upper_mark_eV": -1.3}}, "shares_within_0.3_eV_of_the_valence_band_top_percent": {"S 3p": 75, "Sn 5s": 13, "Sn 5p": 5, "Cr 3d": 4, "the rest": 3}, "shares_within_0.3_eV_of_the_conduction_band_bottom_percent": {"Cr 3d": 31, "S 3p": 30, "Sn 5s": 28, "Sn 5p": 4, "the rest": 7}, "shares_of_the_highest_filled_state_percent": {"S 3p": 80, "Sn 5s": 13, "Sn 5p": 5, "the rest": 2}, "shares_of_the_lowest_empty_state_percent": {"Cr 3d": 32, "S 3p": 29, "Sn 5s": 29, "Sn 5p": 2, "the rest": 8}}, "structure": {"cell": {"a": 6.187, "c": 37.921}, "sites": [["Cr", "6c", 0, 0, 0.0899], ["Cr", "6c", 0, 0, 0.424], ["Sn", "6c", 0, 0, 0.2319], ["Sn", "6c", 0, 0, 0.3219], ["S", "18f", 0, 0.3405, 0.7215], ["S", "18f", 0.0016, 0.6339, 0.7933]], "relaxed_in": "r²SCAN+rVV10", "starting_structure": "a guess, made by putting other elements into a structure that a learned potential had relaxed, and scaling its cell"}, "ground_state": {"method": "r²SCAN+rVV10", "program": "our DFT code", "energy_above_hull_meV_per_atom": 65, "magnetic_order": "antiferromagnetic", "kind_of_order_is_decided_in_this_method": false}, "notes_on_the_results": {"notes": ["Part of Sn 5p lies far down, among the s bands, which pull its lower mark down to −13.5 eV, and can pull its centre too, which comes out at −6.14 eV, so neither is given as a value.", "The remaining notes are on the crystal's structure and ground state.", "The crystal's relaxation began in space group R-3 with 10 atoms in the primitive cell, and didn't keep that symmetry.", "The magnetic order is undecided, since the lowest states are too close to rank with confidence.", "The pattern of the opposed spins is in doubt, since the order that was lowest in rougher runs seems to lack a change of structure by which the ground state gained."]}, "run_times": {"this_property": ["Our DFT code, r²SCAN+rVV10 single point with density of states (40 atoms, 6×6×6 k-mesh, 11×11×11 k-mesh for the density of states, spin-polarised): 17 min on 16 vCPUs (AMD EPYC)."]}}